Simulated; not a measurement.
{"formula": "KCmGeS4", "space_group": "P2_1", "property": "magnetic ground state among collinear orders", "method": {"name": "r²SCAN+rVV10", "program": "dft", "known_error": "On compounds of Ce, Yb and the actinides in our tests, it told rightly whether a magnet has a net moment or is an antiferromagnet in 29 of 41, and gave moments to 30 of 43 that have no magnetic order."}, "notes": ["The moments are spins alone, and a site's is that within a sphere whose radius is about 0.4 of its atom's shortest bond.", "The values with spin–orbit coupling rest on a further run, with no atom moved and the spins started along c. All the others leave it out.", "Nearly all the compounds of Cm from which the hull is built are copies of like elements' compounds, so a missing competing phase is likelier than usual.", "The gap in r²SCAN+rVV10 is typically 20 to 30% too narrow, by our tests."], "caution": "Some of these results are doubtful; see the notes after them.", "structure": {"cell": {"a": 6.538, "b": 6.676, "c": 8.539, "beta": 107.76}, "sites": [["K", "2a", 0.2354, 0, 0.4361], ["Cm", "2a", 0.27, 0.0144, 0.9469], ["Ge", "2a", 0.28, 0.4812, 0.1816], ["S", "2a", 0.0754, 0.4244, 0.9261], ["S", "2a", 0.0803, 0.4788, 0.3445], ["S", "2a", 0.4736, 0.742, 0.7726], ["S", "2a", 0.4838, 0.7518, 0.2115]], "relaxed_in": "r²SCAN+rVV10", "starting_structure": "a guess, made by putting other elements into another crystal's structure, with its cell estimated from like compounds, by learned potentials and a fit to DFT's volumes"}, "values": {"magnetic_order": "antiferromagnetic", "kind_of_order_is_decided_in_this_method": true, "net_moment_μB_per_formula_unit": 0.0, "site_moments_μB": {"Cm": [6.73, -6.73]}, "with_spin_orbit": {"sizes_of_spin_moments_μB": {"Cm": 6.56}}, "without_it_on_the_same_k_points": {"sizes_of_spin_moments_μB": {"Cm": 6.73}}, "list_of_orders": [{"order": "spins opposed in all of the Cm–Cm pairs at 4.40 Å, none at 5.14 Å, all at 6.54 Å and all at 8.09 Å", "energy_meV_per_magnetic_atom": -2.8}, {"order": "spins opposed in all of the Cm–Cm pairs at 4.40 Å, none at 5.14 Å, all at 6.54 Å and none at 8.09 Å", "energy_meV_per_magnetic_atom": -2.8}, {"order": "spins opposed in all of the Cm–Cm pairs at 4.40 Å, all at 5.14 Å, none at 6.54 Å and none at 8.09 Å", "energy_meV_per_magnetic_atom": -2.6}, {"order": "the ground state's order (spins opposed in all of the Cm–Cm pairs at 4.40 Å, all at 5.14 Å, none at 6.54 Å and all at 8.09 Å)", "energy_meV_per_magnetic_atom": -2.6}, {"order": "parallel spins", "energy_meV_per_magnetic_atom": 0}]}, "ground_state": {"method": "r²SCAN+rVV10", "program": "dft", "energy_above_hull_meV_per_atom": 0}, "notes_on_the_results": {"notes": ["By their coarse meshes of k-points, the list's energies can be several meV off.", "Spins are opposed in all of the Cm–Cm pairs at 4.40 Å and in all at 5.14 Å. The spins form alternating (010) layers, 3.3 Å apart.", "This is the lowest state found from ten collinear starts. The list's distances and energies, per Cm, are from rougher runs with fewer k-points, on the structure relaxed from parallel spins. With the full k-points, and relaxed only where that promised a gain, this state lies 2.7 meV per Cm below parallel spins. Relaxing this order promised next to no gain, so its structure is the one to which the parallel start relaxed. The order that is lowest in the list has no final run to set against this one, so the pattern of the opposed spins is in doubt. The list leaves out further states, from −1.4 up."]}}